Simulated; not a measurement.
{"material": "Pm-3m YPd₃(110) on I-42d AgInS₂(110)", "family": "metals on semiconductors and insulators", "design": {"substrate": "AgInS2", "film": "YPd3", "fit": 1}, "method": "One abrupt interface between two stoichiometric slabs in vacuum, at 0 K, with the film strained to the substrate. Each crystal was relaxed beforehand in r²SCAN+rVV10 in VASP. The learned potential PET-MAD ranked its faces and endings, and with D3 chose the arrangement, and but for a ferromagnet set the film's thinning and inner displacements and each slab's far face, which DFT holds as they are. r²SCAN+rVV10 in our DFT code (PAW, 480 eV, dipole correction) relaxed up to 6 Å on each side of the interface, and the same atoms of each slab alone, for up to three pairs of endings. The values are those of the pair with the highest work of separation less what its two cuts cost in the potential. Band edges are those of the unstrained bulk crystals in HSE06, plus any spin–orbit shift from r²SCAN in VASP, lined up by the atoms' potentials in each slab's middle, and followed to the interface along any field there.", "check_against_measurements": {"summary": "The barriers were compared with published measurements on 249 pairs, whatever face was measured and with a pair's two barriers related by its measured gap, and were 0.45 eV off for electrons and 0.53 for holes (root mean square), with the largest misses on wide gaps. Their differences between two substrates under one metal beat predicting none, though for electrons only narrowly without the gaps of over 5 eV, but those between two metals on one substrate didn't: they were 0.44 eV off against 0.38, though 70% of those measured at 0.2 eV or more had the right sign. The works were compared with those of 62 pairs, mostly from liquid drops on ceramics or glass and then raised by 28% (the median by which the solid metals' calculated surface energies exceed their liquids' measured surface tensions), and were 0.76 J/m² too high on average, most of all on nitrides, SiC and diamond, and their differences were worse than predicting none (1.04 against 0.54 J/m²). The dipole is unchecked. Where two metals' barriers were calculated to differ by 0.65 eV or more, the measured difference was typically a third of that, so a ranking of metals is the calculation's, and may not hold in real contacts. The 25 electron barriers that were calculated at 0.6 eV or less, with 1.5 eV or more for holes, were 0.5 eV too low on average. About a fifth of the library was added after this comparison: most of its magnets, ordered alloys and semimetals, every crystal of over 24 atoms, and those with Pr, Nd or a noble gas. Eleven electron barriers with those metals, seven of them Cr's, were then 0.77 eV off, or 0.43 without Cr on BN, which was 2.2 eV too low. Three more were stopped unfinished.", "properties": {"electron barrier": {"bar": "missed, with an error in a change of substrate of 0.63 eV, against a bar of 0.40 and 1.31 for predicting no change", "least_change_taken_as_resolved": "0.65 eV"}, "hole barrier": {"bar": "missed, with an error in a change of substrate of 0.80 eV, against a bar of 0.40 and 1.71 for predicting no change", "least_change_taken_as_resolved": "0.8 eV"}}, "failed": {"a barrier's change between two metals on one substrate": "an error of 0.44 eV, against a bar of 0.40 and 0.38 for predicting no change", "work of separation": "an error in a change of 1.04 J/m², against a bar of 0.45 and 0.54 for predicting no change"}}, "known_limit": "Against measurements of liquid metals on crystals with a gap, this method's works of separation did worse than predicting no change. They are those of ideal, clean faces, and can be many times the measured ones, above all on diamond, SiC and nitrides. Where a line on other endings gives only their values, their warnings weren't printed. Such an ending may have a field, charge in its bands, next to no gap or rearranged atoms, as about half of those in a test of junctions did. Our DFT code often warns that a k-mesh, which is shifted off Γ, lacks the crystal's symmetry. For 107 bulk crystals with that warning, the HSE06 gaps were within 0.1 eV of VASP's. Its effect on the slabs is untested.", "warnings": ["Nothing tests whether the two crystals would react, or whether this interface could be grown. Other faces, endings or oxygen contents can give very different values."], "caution": "Some of these results are doubtful; see the notes after them.", "substrate": {"formula": "AgInS2", "space_group": "I-42d", "lattice_lengths_A": [5.877, 5.877, 11.228], "face": "(110)", "cells_in_the_ending": 1, "outer_planes_before_relaxing": "AgInS₂, AgInS₂ at 2.1 Å", "hse06_gap_eV": 1.45, "spin_orbit_coupling_included": true, "bare_ionisation_energy_eV": 6.36, "bare_electron_affinity_eV": 4.9}, "film": {"formula": "YPd3", "space_group": "Pm-3m", "lattice_lengths_A": [4.083, 4.083, 4.083], "face": "(110)", "cells_in_the_ending": 1, "outer_planes_before_relaxing": "YPd, Pd₂ at 1.4 Å, YPd at 2.9 Å", "bare_work_function_eV": 3.31}, "fit": "2 cells of YPd₃(110) on 1 of AgInS₂(110), with [1-1-1] along [1-11], in 46.7 Å² and 76 atoms; the film is strained by +1.8% and −2.8% in the plane and +0.4% along its normal", "values": {"electron_barrier_eV": 0.18, "hole_barrier_eV": 1.27, "work_of_separation_J_per_m2": 2.1, "shortest_distance_across_A": 2.62, "interface_dipole_eV": -1.78}, "standard_errors": {"work_of_separation_J_per_m2": 0.03, "electron_barrier_eV": 0.21, "hole_barrier_eV": 0.21, "interface_dipole_eV": 0.53, "shortest_distance_across_A": 0.14}, "definitions": {"electron_barrier_eV": "The substrate's conduction edge less the Fermi level.", "hole_barrier_eV": "The Fermi level less the substrate's valence edge.", "work_of_separation_J_per_m2": "The energy to part the interface into two relaxed slabs, with the film still strained.", "shortest_distance_across_A": "The shortest distance between an atom of the substrate and one of the film.", "interface_dipole_eV": "How far joining raises the film's levels against the substrate's, from where a common vacuum level puts them.", "standard_errors": "Rough allowances for tied endings, a field in a slab or charge in r²SCAN's bands. They aren't statistical, and leave out the method's own error."}, "search": ["the learned potential PET-MAD, with D3's dispersion, relaxed 32 placings of 3 pairs of endings, and has a work of separation of 2.24 J/m² for this one", "AgInS₂ ends, before relaxing and in one cell of its face, in AgInS₂, AgInS₂ at 2.1 Å", "YPd₃ ends, before relaxing and in one cell of its face, in YPd, Pd₂ at 1.4 Å, YPd at 2.9 Å"], "other_endings": ["in the same DFT with YPd₃ ending in Pd₂, YPd at 1.4 Å, Pd₂ at 2.9 Å, which ranks 0.06 J/m² behind: electron barrier 0.32 eV, hole barrier 1.14 eV, dipole −0.73 eV and work of separation 2.04 J/m²", "in the same DFT with YPd₃ ending in Pd, YPd at 1.4 Å, Pd₂ at 2.9 Å, which ranks 0.13 J/m² behind: electron barrier 0.21 eV, hole barrier 1.24 eV, dipole −1.22 eV and work of separation 2.06 J/m²", "another pair of endings ties with the first, in this ranking or in the potential's alone, so its values could have come first"], "bonding": "shortest distance across 2.62 Å (Pd–In, the film's atom first); contacts within 1.17 times their covalent radii and 0.7 Å of both atoms' shortest: Pd–In 8.6 per nm² at 2.62–3.00 Å, Y–S 8.6 per nm² at 2.69–2.81 Å, Pd–Ag 6.4 per nm² at 2.69–3.21 Å", "structure": {"cell_A": [[6.985, 0.0, 0.0], [-2.04, 6.68, 0.0], [0.0, 0.0, 46.08]], "symbols": "S Ag In S S Ag In S S Ag In S S Ag In S S Ag In S S Ag In S S Ag In S S Ag In S S Ag In S S Ag In S S Ag In S Pd Pd Y Pd Pd Pd Y Pd Pd Pd Y Pd Pd Pd Y Pd Pd Pd Y Pd Pd Pd Y Pd Pd Pd Y Pd Pd Pd Y Pd", "substrate_atoms": 44, "positions_from_the_learned_potential_A": [[2.33, 0.76, 6.58], [2.69, 2.94, 7.63], [-1.61, 6.46, 7.59], [4.9, 4.12, 7.09], [5.76, 0.76, 9.1], [3.2, 0.15, 8.85], [5.97, 3.22, 9.11], [1.25, 4.23, 9.22], [4.82, 4.1, 11.14], [-2.02, 6.64, 11.21], [2.47, 3.36, 11.19], [2.4, 0.87, 11.2], [1.37, 4.21, 13.22], [5.96, 3.34, 13.26], [3.49, 0.0, 13.26], [5.83, 0.8, 13.31], [2.34, 0.8, 15.3], [2.47, 3.34, 15.34], [6.98, 0.0, 15.34], [4.86, 4.21, 15.38], [5.88, 0.87, 17.38], [3.49, 0.0, 17.42], [5.96, 3.34, 17.42], [1.32, 4.14, 17.46], [4.81, 4.14, 19.45], [6.98, 0.0, 19.5], [2.47, 3.34, 19.5], [2.39, 0.87, 19.54], [1.37, 4.21, 21.53], [5.96, 3.34, 21.57], [3.49, 0.0, 21.57], [5.83, 0.8, 21.62], [2.32, 0.8, 23.59], [2.25, 3.4, 23.83], [6.97, 0.01, 23.66], [4.7, 4.22, 23.58], [5.91, 0.86, 25.72], [1.59, 6.28, 25.37], [5.86, 3.35, 25.54], [1.22, 3.87, 26.08], [4.86, 4.32, 27.6], [2.91, 5.94, 27.98], [0.83, 2.36, 28.26], [2.8, 0.81, 27.6], [1.99, 6.63, 39.5], [4.3, 4.92, 39.5], [6.43, 0.76, 38.24], [4.17, 2.43, 38.21], [4.27, 4.94, 36.74], [2.03, 6.6, 36.74], [4.17, 2.43, 35.37], [6.42, 0.76, 35.32], [2.0, 6.62, 33.91], [4.29, 4.93, 33.91], [6.43, 0.77, 32.53], [4.17, 2.44, 32.37], [4.3, 4.93, 31.02], [2.01, 6.62, 31.02], [4.17, 2.38, 29.35], [6.41, 0.72, 29.77], [-0.48, 3.29, 39.5], [1.83, 1.58, 39.5], [1.91, 4.1, 38.24], [-0.34, 5.77, 38.21], [1.8, 1.6, 36.74], [-0.44, 3.26, 36.74], [-0.34, 5.77, 35.37], [1.91, 4.1, 35.32], [-0.47, 3.28, 33.89], [1.82, 1.58, 33.9], [1.91, 4.1, 32.55], [-0.34, 5.77, 32.35], [1.83, 1.58, 31.0], [-0.45, 3.27, 30.96], [-0.38, 5.71, 29.24], [1.95, 4.16, 29.82]], "relaxed_positions_A": [[2.33, 0.76, 6.58], [2.69, 2.94, 7.63], [-1.61, 6.46, 7.59], [4.9, 4.12, 7.09], [5.76, 0.76, 9.1], [3.2, 0.15, 8.85], [5.97, 3.22, 9.11], [1.25, 4.23, 9.22], [4.82, 4.1, 11.14], [-2.02, 6.64, 11.21], [2.47, 3.36, 11.19], [2.4, 0.87, 11.2], [1.37, 4.21, 13.22], [5.96, 3.34, 13.26], [3.49, 0.0, 13.26], [5.83, 0.8, 13.31], [2.34, 0.8, 15.3], [2.47, 3.34, 15.34], [6.98, 0.0, 15.34], [4.86, 4.21, 15.38], [5.88, 0.87, 17.38], [3.49, 0.0, 17.42], [5.96, 3.34, 17.42], [1.32, 4.14, 17.46], [4.81, 4.14, 19.45], [6.98, 0.0, 19.5], [2.47, 3.34, 19.5], [2.39, 0.87, 19.54], [1.37, 4.21, 21.53], [5.96, 3.34, 21.57], [3.49, 0.0, 21.57], [5.83, 0.8, 21.62], [2.32, 0.8, 23.6], [2.26, 3.39, 23.84], [6.96, -0.01, 23.67], [4.7, 4.21, 23.58], [5.88, 0.83, 25.73], [1.54, 6.29, 25.41], [5.84, 3.33, 25.55], [1.21, 3.87, 26.08], [4.83, 4.32, 27.59], [2.89, 5.98, 27.97], [0.78, 2.41, 28.31], [2.72, 0.86, 27.6], [2.01, 6.63, 39.48], [4.32, 4.92, 39.49], [6.44, 0.76, 38.23], [4.19, 2.44, 38.19], [4.28, 4.95, 36.73], [2.05, 6.6, 36.73], [4.18, 2.43, 35.35], [6.44, 0.76, 35.3], [2.02, 6.62, 33.88], [4.31, 4.93, 33.88], [6.44, 0.77, 32.53], [4.19, 2.44, 32.34], [4.33, 4.93, 31.01], [2.02, 6.62, 30.99], [4.18, 2.37, 29.35], [6.41, 0.69, 29.75], [-0.46, 3.29, 39.48], [1.85, 1.58, 39.49], [1.93, 4.11, 38.23], [-0.33, 5.78, 38.19], [1.81, 1.61, 36.73], [-0.43, 3.26, 36.73], [-0.33, 5.77, 35.35], [1.93, 4.1, 35.3], [-0.45, 3.28, 33.85], [1.84, 1.58, 33.86], [1.92, 4.11, 32.54], [-0.33, 5.78, 32.32], [1.82, 1.59, 30.97], [-0.43, 3.26, 30.92], [-0.37, 5.71, 29.26], [2.0, 4.19, 29.79]], "largest_force_eV_per_A": 0.027}, "notes_on_the_results": {"warnings": ["The Fermi level has reached r²SCAN's own conduction band, whose carriers hold it back, so the barriers are less sure. The edges are read just behind the relaxed atoms.", "The interface has rearranged, moving an atom of Ag in AgInS₂ by 2.2 Å. The work includes that, and another search could end elsewhere."]}, "run_times": ["structure search with the learned potential PET-MAD and D3 (76 atoms): 263 s on 16 vCPUs (AMD EPYC).", "r²SCAN+rVV10 potentials and edges of a bulk crystal in our DFT code (8 atoms): 7 s on 16 vCPUs (AMD EPYC).", "HSE06 band edges of a bulk crystal in our DFT code (8 atoms): 20 s on 16 vCPUs (AMD EPYC).", "r²SCAN+rVV10 relaxation of a slab in our DFT code, 7 runs (32 to 76 atoms): 57 to 572 s each on 16 vCPUs (AMD EPYC, Intel Xeon).", "r²SCAN+rVV10 single point of a slab in our DFT code, 7 runs (32 to 76 atoms): 29 to 281 s each on 16 vCPUs (AMD EPYC, Intel Xeon)."]}